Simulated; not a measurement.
{"material": "P-6m2 MoP(10-10) on Pnma SrSnO₃(001)", "family": "metals on semiconductors and insulators", "design": {"substrate": "SrSnO3", "film": "MoP", "fit": 1}, "method": "One abrupt interface between two stoichiometric slabs in vacuum, at 0 K, with the film strained to the substrate. Indices are on the axes of each space group's standard setting. Each crystal was relaxed beforehand in r²SCAN+rVV10 in VASP. The learned potential PET-MAD ranked its faces and endings, and with D3 chose the arrangement, and but for magnetic metals and some other magnets set the film's thinning and inner displacements and each slab's far face, which DFT holds as they are. r²SCAN+rVV10 in our DFT code (PAW, 480 eV, dipole correction) relaxed up to 6 Å on each side of the interface, and the same atoms of each slab alone, for up to three pairs of endings. The values are those of the pair with the highest work of separation less the cost of its two cuts, which is the potential's less what the bare slabs gain in DFT. Band edges are those of the unstrained bulk crystals in HSE06, plus any spin–orbit shift from r²SCAN in VASP, lined up by the atoms' potentials in each slab's middle, and followed to the interface along any field there.", "check_against_measurements": {"summary": "The barriers were compared with published measurements on 249 pairs, whatever face was measured and with a pair's two barriers related by its measured gap, and were 0.45 eV off for electrons and 0.53 for holes (root mean square), with the largest misses on wide gaps. Their differences between two substrates under one metal beat predicting none, though for electrons only narrowly without the gaps of over 5 eV, but those between two metals on one substrate didn't: they were 0.44 eV off against 0.38, though 70% of those measured at 0.2 eV or more had the right sign. The works were compared with those of 62 pairs, mostly from liquid drops on ceramics or glass and then raised by 28% (the median by which the solid metals' calculated surface energies exceed their liquids' measured surface tensions), and were 0.76 J/m² too high on average, most of all on nitrides, SiC and diamond, and their differences were worse than predicting none (1.04 against 0.54 J/m²). The dipole is unchecked. Where two metals' barriers were calculated to differ by 0.65 eV or more, the measured difference was typically a third of that, so a ranking of metals is the calculation's, and may not hold in real contacts. The 25 electron barriers that were calculated at 0.6 eV or less, with 1.5 eV or more for holes, were 0.5 eV too low on average. About a fifth of the library was added after this comparison: most of its magnets, ordered alloys and semimetals, every crystal of over 24 atoms, and those with Pr, Nd or a noble gas. Eleven electron barriers with those metals, seven of them Cr's, were then 0.77 eV off, or 0.43 without Cr on BN, which was 2.2 eV too low. Three more were stopped unfinished.", "properties": {"electron barrier": {"bar": "missed, with an error in a change of substrate of 0.63 eV, against a bar of 0.40 and 1.31 for predicting no change", "least_change_taken_as_resolved": "0.65 eV"}, "hole barrier": {"bar": "missed, with an error in a change of substrate of 0.80 eV, against a bar of 0.40 and 1.71 for predicting no change", "least_change_taken_as_resolved": "0.8 eV"}}, "failed": {"a barrier's change between two metals on one substrate": "an error of 0.44 eV, against a bar of 0.40 and 0.38 for predicting no change", "work of separation": "an error in a change of 1.04 J/m², against a bar of 0.45 and 0.54 for predicting no change"}}, "known_limit": "Against measurements of liquid metals on crystals with a gap, this method's works of separation did worse than predicting no change. They are those of ideal, clean faces, and can be many times the measured ones, above all on diamond, SiC and nitrides.", "warnings": ["Nothing tests how far the two crystals would react in time, or whether this interface could be grown. Other faces, endings or oxygen contents can give very different values."], "caution": "Some of these results are doubtful; see the notes after them.", "substrate": {"formula": "SrSnO3", "space_group": "Pnma", "lattice_lengths_A": [5.719, 8.081, 5.718], "face": "(001)", "cells_in_the_ending": 1, "outer_planes_before_relaxing": "O, O at 0.4 Å, O at 1.2 Å, Sr₂Sn₂ at 1.6 Å (the cut goes through a plane of O₂, and leaves it partly filled, with O)", "on_the_relaxed_bare_face": "each element's outermost atom lies at a depth of 0.0 Å for O, 0.9 Å for Sr and 1.2 Å for Sn", "hse06_gap_eV": 3.57, "r2scan_rvv10_gap_without_spin_orbit_coupling_eV": 2.65, "spin_orbit_coupling_included": true, "bare_ionisation_energy_eV": 7.94, "bare_electron_affinity_eV": 4.37}, "film": {"formula": "MoP", "space_group": "P-6m2", "lattice_lengths_A": [3.229, 3.229, 3.18], "face": "(10-10)", "cells_in_the_ending": 1, "outer_planes_before_relaxing": "P, Mo at 0.9 Å, P at 2.8 Å", "on_the_relaxed_bare_face": "each element's outermost atom lies at a depth of 0.0 Å for P and 1.0 Å for Mo", "note": "The lattice lengths are the unstrained crystal's, and the bare levels the strained film's.", "bare_work_function_eV": 5.42}, "fit": "9 cells of MoP(10-10) on 2 of SrSnO₃(001), with [1-219] along [110], in 92.4 Å² and 230 atoms; the film is strained by +2.2% and −2.1% in the plane and +0.4% along its normal", "values": {"electron_barrier_eV": -0.16, "hole_barrier_eV": 3.74, "work_of_separation_J_per_m2": 1.62, "shortest_distance_across_A": 1.59, "interface_dipole_eV": 1.21}, "standard_errors": {"electron_barrier_eV": 0.2, "hole_barrier_eV": 0.2, "interface_dipole_eV": 0.2}, "definitions": {"electron_barrier_eV": "The substrate's conduction edge less the Fermi level.", "hole_barrier_eV": "The Fermi level less the substrate's valence edge.", "work_of_separation_J_per_m2": "The energy to part the interface into two relaxed slabs, with the film still strained.", "shortest_distance_across_A": "The shortest distance between an atom of the substrate and one of the film.", "interface_dipole_eV": "How far joining raises the film's levels against the substrate's, from where a common vacuum level puts them.", "standard_errors": "Rough allowances for tied endings, a field in a slab, charge in r²SCAN's bands or a semimetal's gap on the k-mesh. They aren't statistical, and leave out the method's own error."}, "search": ["the learned potential PET-MAD, with D3's dispersion, relaxed 30 placings of 2 pairs of endings, and has a work of separation of 2.11 J/m² for this one", "SrSnO₃ ends, before relaxing and in one cell of its face, in O, O at 0.4 Å, O at 1.2 Å, Sr₂Sn₂ at 1.6 Å (the cut goes through a plane of O₂, and leaves it partly filled, with O)", "MoP ends, before relaxing and in one cell of its face, in P, Mo at 0.9 Å, P at 2.8 Å"], "other_endings": ["in the same DFT with SrSnO₃ ending in O₂, O at 0.9 Å, Sr₂Sn₂ at 1.2 Å, O at 1.6 Å, which ranks 0.13 J/m² behind: electron barrier 0.26 eV, hole barrier 3.31 eV, dipole +1.21 eV and work of separation 1.33 J/m², with a bare ionisation energy of 7.52 eV for SrSnO₃ and P–O nearest across (its joined cell's furthest atom, of O, moved 1.22 Å; less sure, for a rearranged joined cell and the start of a reaction or of mixing)"], "bonding": "shortest distance across 1.59 Å (P–O, the film's atom first); contacts within 1.17 times their covalent radii and 0.7 Å of both atoms' shortest: P–O 6.5 per nm² at 1.59–1.70 Å, P–Sr 2.2 per nm² at 3.14–3.22 Å, Mo–Sr 2.2 per nm² at 3.82–3.89 Å", "structure": {"cell_A": [[5.719, 8.081, 0.0], [-5.719, 8.081, 0.0], [0.0, 0.0, 48.0]], "symbols": "O O O Sr Sn Sn Sr O O O O O O Sr Sn Sn Sr O O O O O O Sr Sn Sn Sr O O O O O O Sr Sn Sn Sr O O O O O O Sr Sn Sn Sr O O O O O O Sr Sn Sn Sr O O O O O O Sr Sn Sn Sr O O O O O O Sr Sn Sn Sr O O O O O O Sr Sn Sn Sr O O O O O O Sr Sn Sn Sr O O O O O O Sr Sn Sn Sr O O O O O O Sr Sn Sn Sr O O O O O O Sr Sn Sn Sr O O O O O O Sr Sn Sn Sr O O O Mo P Mo P Mo P Mo P Mo P Mo P Mo P Mo P Mo P Mo P Mo P Mo P Mo P Mo P Mo P Mo P Mo P Mo P Mo P Mo P Mo P Mo P Mo P Mo P Mo P Mo P Mo P Mo P Mo P Mo P Mo P Mo P Mo P Mo P Mo P Mo P Mo P Mo P Mo P Mo P Mo P Mo P Mo P Mo P Mo P", "substrate_atoms": 140, "positions_from_the_learned_potential_A": [[-1.84, 12.23, 7.42], [1.74, 7.95, 7.53], [0.17, 2.07, 8.19], [2.86, 6.08, 8.52], [-0.28, 4.01, 8.61], [-5.55, 8.14, 8.65], [-2.95, 10.17, 8.32], [-0.12, 14.14, 8.86], [-1.65, 8.35, 9.63], [-1.5, 11.61, 10.1], [-4.57, 8.27, 10.4], [1.37, 3.89, 9.92], [2.86, 6.06, 11.04], [-0.07, 10.13, 11.46], [2.85, 4.03, 11.44], [-2.84, 8.09, 11.43], [0.14, 6.07, 11.47], [-2.91, 10.09, 11.85], [4.47, 7.8, 12.69], [-1.24, 12.4, 12.69], [1.62, 7.8, 13.06], [1.62, 4.32, 13.06], [0.07, 2.02, 13.92], [3.01, 6.06, 14.28], [0.0, 4.04, 14.3], [0.0, 0.0, 14.3], [-3.01, 10.1, 14.33], [-0.07, 14.14, 14.69], [-1.62, 8.36, 15.55], [-1.62, 11.84, 15.55], [-4.47, 8.36, 15.92], [1.24, 3.76, 15.92], [2.79, 6.06, 16.78], [-0.15, 10.1, 17.13], [2.86, 4.04, 17.16], [-2.86, 8.08, 17.16], [0.15, 6.06, 17.19], [-2.79, 10.1, 17.54], [4.47, 7.8, 18.41], [-1.24, 12.4, 18.41], [1.62, 7.8, 18.78], [1.62, 4.32, 18.78], [0.07, 2.02, 19.64], [3.01, 6.06, 19.99], [0.0, 4.04, 20.02], [0.0, 0.0, 20.02], [-3.01, 10.1, 20.05], [-0.07, 14.14, 20.4], [-1.62, 8.36, 21.26], [-1.62, 11.84, 21.26], [-4.48, 8.35, 21.66], [1.22, 3.81, 21.71], [2.81, 6.05, 22.5], [-0.15, 10.11, 22.77], [2.86, 4.06, 22.89], [-2.86, 8.09, 22.88], [0.11, 6.12, 22.86], [-2.83, 10.12, 23.28], [4.45, 7.6, 24.31], [-1.38, 12.38, 24.29], [1.69, 7.75, 24.55], [1.6, 4.46, 24.64], [-0.38, 2.03, 25.02], [3.1, 6.08, 25.8], [0.01, 3.86, 25.64], [0.05, 0.19, 25.7], [-2.53, 10.2, 25.71], [0.44, 14.62, 26.81], [-2.72, 8.18, 27.01], [1.17, 2.79, 27.0], [-1.84, 4.15, 7.42], [-3.98, 7.95, 7.53], [0.17, 10.16, 8.19], [-2.86, 6.08, 8.52], [-0.28, 12.09, 8.61], [0.16, 8.14, 8.65], [2.77, 10.17, 8.32], [-0.12, 6.06, 8.86], [4.07, 8.35, 9.63], [-1.5, 3.53, 10.1], [1.15, 8.27, 10.4], [1.37, 11.97, 9.92], [-2.86, 6.06, 11.04], [-0.07, 2.05, 11.46], [2.85, 12.11, 11.44], [2.88, 8.09, 11.43], [0.14, 14.15, 11.47], [2.81, 10.09, 11.85], [-1.24, 7.8, 12.69], [-1.24, 4.32, 12.69], [-4.1, 7.8, 13.06], [1.62, 12.4, 13.06], [0.07, 10.1, 13.92], [-2.71, 6.06, 14.28], [0.0, 12.12, 14.3], [0.0, 8.08, 14.3], [2.71, 10.1, 14.33], [-0.07, 6.06, 14.69], [4.1, 8.36, 15.55], [-1.62, 3.76, 15.55], [1.24, 8.36, 15.92], [1.24, 11.84, 15.92], [-2.93, 6.06, 16.78], [-0.15, 2.02, 17.13], [2.86, 12.12, 17.16], [2.86, 8.08, 17.16], [0.15, 14.14, 17.19], [2.93, 10.1, 17.54], [-1.24, 7.8, 18.41], [-1.24, 4.32, 18.41], [-4.1, 7.8, 18.78], [1.62, 12.4, 18.78], [0.07, 10.1, 19.64], [-2.71, 6.06, 19.99], [0.0, 12.12, 20.02], [0.0, 8.08, 20.02], [2.71, 10.1, 20.05], [-0.07, 6.06, 20.4], [4.1, 8.36, 21.26], [-1.62, 3.76, 21.26], [1.22, 8.32, 21.69], [1.24, 11.85, 21.65], [-2.95, 6.07, 22.52], [-0.19, 2.01, 22.61], [-2.87, 4.07, 22.87], [2.87, 8.04, 22.88], [0.11, 14.06, 22.88], [2.95, 10.09, 23.18], [-1.31, 7.79, 24.21], [-1.32, 4.48, 24.25], [-4.14, 7.84, 24.51], [1.52, 12.45, 24.43], [0.13, 10.05, 25.24], [-2.83, 6.04, 25.73], [0.12, 12.02, 25.9], [0.03, 8.06, 25.84], [2.71, 9.97, 25.54], [-0.7, 5.27, 26.92], [4.22, 8.68, 27.0], [2.4, 11.85, 26.99], [2.07, 9.44, 40.58], [-0.15, 9.89, 39.88], [1.12, 10.79, 37.97], [-1.11, 11.24, 37.04], [2.07, 9.45, 35.16], [-0.15, 9.89, 34.24], [1.11, 10.8, 32.37], [-1.09, 11.25, 31.43], [0.15, 12.18, 29.57], [-0.17, 9.89, 28.55], [3.98, 6.75, 40.58], [1.76, 7.2, 39.88], [3.02, 8.1, 37.97], [0.8, 8.55, 37.04], [3.98, 6.75, 35.16], [1.75, 7.2, 34.24], [3.02, 8.09, 32.38], [0.8, 8.55, 31.43], [2.05, 9.45, 29.6], [1.78, 7.2, 28.55], [0.17, 12.14, 40.58], [-2.06, 12.58, 39.88], [-0.79, 13.48, 37.97], [2.71, 5.85, 37.04], [0.17, 12.14, 35.16], [-2.06, 12.59, 34.24], [-0.79, 13.48, 32.37], [2.71, 5.85, 31.47], [3.98, 6.7, 29.64], [-2.12, 12.57, 28.52], [-0.47, 7.65, 40.58], [-2.69, 8.1, 39.88], [-1.42, 9.0, 37.97], [-3.65, 9.44, 37.04], [-0.47, 7.65, 35.16], [-2.69, 8.1, 34.24], [-1.42, 9.0, 32.37], [-3.64, 9.45, 31.46], [-2.36, 10.36, 29.63], [-2.72, 8.13, 28.59], [1.44, 4.95, 40.58], [-0.79, 5.4, 39.88], [0.48, 6.3, 37.97], [-1.74, 6.75, 37.04], [1.44, 4.96, 35.16], [-0.79, 5.4, 34.24], [0.48, 6.31, 32.37], [-1.74, 6.76, 31.44], [-0.46, 7.64, 29.61], [-0.78, 5.35, 28.59], [-2.37, 10.34, 40.58], [1.12, 2.71, 39.88], [2.39, 3.61, 37.97], [0.16, 4.06, 37.04], [-2.38, 10.34, 35.16], [1.12, 2.71, 34.24], [2.4, 3.61, 32.38], [0.16, 4.06, 31.47], [1.44, 4.98, 29.65], [1.12, 2.74, 28.64], [-1.1, 3.16, 40.58], [2.39, 11.69, 39.88], [-2.06, 4.51, 37.97], [1.43, 13.04, 37.04], [-1.11, 3.16, 35.16], [2.39, 11.69, 34.24], [-2.06, 4.51, 32.36], [1.42, 13.04, 31.42], [-3.02, 5.89, 29.61], [2.42, 11.73, 28.59], [-4.92, 8.54, 40.58], [4.3, 8.99, 39.88], [-0.15, 1.81, 37.97], [3.34, 10.34, 37.04], [-4.92, 8.55, 35.16], [4.3, 9.0, 34.24], [-0.15, 1.81, 32.37], [3.32, 10.33, 31.45], [-1.1, 3.13, 29.65], [4.27, 8.93, 28.64], [-3.01, 5.85, 40.58], [0.48, 14.38, 39.88], [-3.96, 7.2, 37.97], [5.25, 7.65, 37.04], [-3.01, 5.85, 35.16], [0.48, 14.38, 34.24], [-3.97, 7.2, 32.37], [5.24, 7.64, 31.46], [-4.94, 8.57, 29.66], [0.49, 14.48, 28.5]], "relaxed_positions_A": [[-1.84, 12.23, 7.42], [1.74, 7.95, 7.53], [0.17, 2.07, 8.19], [2.86, 6.08, 8.52], [-0.28, 4.01, 8.61], [-5.55, 8.14, 8.65], [-2.95, 10.17, 8.32], [-0.12, 14.14, 8.86], [-1.65, 8.35, 9.63], [-1.5, 11.61, 10.1], [-4.57, 8.27, 10.4], [1.37, 3.89, 9.92], [2.86, 6.06, 11.04], [-0.07, 10.13, 11.46], [2.85, 4.03, 11.44], [-2.84, 8.09, 11.43], [0.14, 6.07, 11.47], [-2.91, 10.09, 11.85], [4.47, 7.8, 12.69], [-1.24, 12.4, 12.69], [1.62, 7.8, 13.06], [1.62, 4.32, 13.06], [0.07, 2.02, 13.92], [3.01, 6.06, 14.28], [0.0, 4.04, 14.3], [0.0, 0.0, 14.3], [-3.01, 10.1, 14.33], [-0.07, 14.14, 14.69], [-1.62, 8.36, 15.55], [-1.62, 11.84, 15.55], [-4.47, 8.36, 15.92], [1.24, 3.76, 15.92], [2.79, 6.06, 16.78], [-0.15, 10.1, 17.13], [2.86, 4.04, 17.16], [-2.86, 8.08, 17.16], [0.15, 6.06, 17.19], [-2.79, 10.1, 17.54], [4.47, 7.8, 18.41], [-1.24, 12.4, 18.41], [1.62, 7.8, 18.78], [1.62, 4.32, 18.78], [0.07, 2.02, 19.64], [3.01, 6.06, 19.99], [0.0, 4.04, 20.02], [0.0, 0.0, 20.02], [-3.01, 10.1, 20.05], [-0.07, 14.14, 20.4], [-1.62, 8.36, 21.26], [-1.62, 11.84, 21.26], [-4.47, 8.36, 21.62], [1.22, 3.79, 21.68], [2.78, 6.06, 22.45], [-0.14, 10.12, 22.83], [2.84, 4.06, 22.89], [-2.87, 8.08, 22.89], [0.12, 6.14, 22.89], [-2.88, 10.12, 23.29], [4.45, 7.61, 24.29], [-1.37, 12.36, 24.22], [1.69, 7.74, 24.53], [1.59, 4.48, 24.61], [-0.38, 2.03, 25.05], [3.13, 6.09, 25.84], [0.03, 3.87, 25.66], [0.07, 0.18, 25.72], [-2.49, 10.25, 25.73], [0.45, 14.6, 26.8], [-2.73, 8.2, 26.98], [1.21, 2.82, 26.99], [-1.84, 4.15, 7.42], [-3.98, 7.95, 7.53], [0.17, 10.16, 8.19], [-2.86, 6.08, 8.52], [-0.28, 12.09, 8.61], [0.16, 8.14, 8.65], [2.77, 10.17, 8.32], [-0.12, 6.06, 8.86], [4.07, 8.35, 9.63], [-1.5, 3.53, 10.1], [1.15, 8.27, 10.4], [1.37, 11.97, 9.92], [-2.86, 6.06, 11.04], [-0.07, 2.05, 11.46], [2.85, 12.11, 11.44], [2.88, 8.09, 11.43], [0.14, 14.15, 11.47], [2.81, 10.09, 11.85], [-1.24, 7.8, 12.69], [-1.24, 4.32, 12.69], [-4.1, 7.8, 13.06], [1.62, 12.4, 13.06], [0.07, 10.1, 13.92], [-2.71, 6.06, 14.28], [0.0, 12.12, 14.3], [0.0, 8.08, 14.3], [2.71, 10.1, 14.33], [-0.07, 6.06, 14.69], [4.1, 8.36, 15.55], [-1.62, 3.76, 15.55], [1.24, 8.36, 15.92], [1.24, 11.84, 15.92], [-2.93, 6.06, 16.78], [-0.15, 2.02, 17.13], [2.86, 12.12, 17.16], [2.86, 8.08, 17.16], [0.15, 14.14, 17.19], [2.93, 10.1, 17.54], [-1.24, 7.8, 18.41], [-1.24, 4.32, 18.41], [-4.1, 7.8, 18.78], [1.62, 12.4, 18.78], [0.07, 10.1, 19.64], [-2.71, 6.06, 19.99], [0.0, 12.12, 20.02], [0.0, 8.08, 20.02], [2.71, 10.1, 20.05], [-0.07, 6.06, 20.4], [4.1, 8.36, 21.26], [-1.62, 3.76, 21.26], [1.23, 8.34, 21.67], [1.25, 11.84, 21.63], [-2.93, 6.07, 22.48], [-0.18, 2.0, 22.65], [-2.86, 4.07, 22.88], [2.88, 8.03, 22.89], [0.11, 14.05, 22.91], [2.96, 10.09, 23.18], [-1.3, 7.84, 24.17], [-1.31, 4.47, 24.24], [-4.18, 7.76, 24.46], [1.52, 12.45, 24.41], [0.18, 10.04, 25.29], [-2.83, 6.04, 25.78], [0.15, 12.03, 25.96], [0.04, 8.03, 25.87], [2.74, 9.95, 25.58], [-0.73, 5.26, 26.91], [4.17, 8.57, 26.98], [2.31, 11.85, 26.96], [2.06, 9.44, 40.6], [-0.17, 9.89, 39.9], [1.1, 10.79, 37.99], [-1.12, 11.24, 37.06], [2.05, 9.45, 35.19], [-0.17, 9.89, 34.26], [1.1, 10.8, 32.38], [-1.11, 11.25, 31.47], [0.13, 12.18, 29.6], [-0.18, 9.89, 28.57], [3.96, 6.75, 40.6], [1.74, 7.2, 39.9], [3.01, 8.1, 37.99], [0.78, 8.55, 37.06], [3.96, 6.75, 35.19], [1.74, 7.2, 34.26], [3.01, 8.1, 32.38], [0.79, 8.55, 31.46], [2.04, 9.44, 29.58], [1.74, 7.19, 28.54], [0.15, 12.14, 40.6], [-2.07, 12.59, 39.9], [-0.8, 13.49, 37.99], [2.69, 5.85, 37.06], [0.15, 12.14, 35.19], [-2.08, 12.59, 34.26], [-0.8, 13.49, 32.38], [2.69, 5.85, 31.48], [3.98, 6.69, 29.63], [-2.11, 12.57, 28.51], [-0.49, 7.65, 40.6], [-2.71, 8.1, 39.9], [-1.44, 9.0, 37.99], [-3.67, 9.45, 37.06], [-0.49, 7.65, 35.19], [-2.71, 8.1, 34.26], [-1.44, 9.0, 32.39], [-3.66, 9.45, 31.47], [-2.38, 10.37, 29.62], [-2.72, 8.13, 28.57], [1.42, 4.95, 40.6], [-0.8, 5.4, 39.9], [0.47, 6.3, 37.99], [-1.76, 6.75, 37.06], [1.42, 4.96, 35.19], [-0.81, 5.4, 34.26], [0.46, 6.3, 32.38], [-1.75, 6.75, 31.46], [-0.48, 7.64, 29.62], [-0.81, 5.36, 28.58], [-2.39, 10.34, 40.6], [1.1, 2.71, 39.9], [2.37, 3.61, 37.99], [0.15, 4.06, 37.06], [-2.39, 10.34, 35.19], [1.1, 2.71, 34.26], [2.37, 3.61, 32.38], [0.14, 4.05, 31.47], [1.41, 4.98, 29.63], [1.11, 2.73, 28.63], [-1.12, 3.16, 40.6], [2.37, 11.69, 39.9], [-2.08, 4.51, 37.99], [1.42, 13.04, 37.06], [-1.12, 3.16, 35.19], [2.37, 11.69, 34.26], [-2.08, 4.51, 32.38], [1.42, 13.04, 31.45], [-3.03, 5.88, 29.59], [2.38, 11.73, 28.57], [-4.93, 8.55, 40.6], [4.28, 8.99, 39.9], [-0.17, 1.81, 37.99], [3.32, 10.34, 37.06], [-4.94, 8.55, 35.19], [4.28, 9.0, 34.26], [-0.17, 1.81, 32.38], [3.32, 10.34, 31.46], [-1.13, 3.13, 29.6], [4.26, 8.92, 28.6], [-3.03, 5.85, 40.6], [0.47, 14.38, 39.9], [-3.98, 7.2, 37.99], [5.23, 7.65, 37.06], [-3.03, 5.85, 35.19], [0.47, 14.38, 34.26], [-3.98, 7.2, 32.38], [5.23, 7.65, 31.47], [-4.95, 8.56, 29.61], [0.49, 14.46, 28.5]], "largest_force_eV_per_A": 0.034}, "notes_on_the_results": {"warnings": ["SrSnO₃'s bare levels, and so the dipole, are those of its partly filled plane, and may be far from a real surface's. So may the line-up, where the crystals hardly bond.", "The Fermi level has reached r²SCAN's own conduction band, whose carriers hold it back, so the barriers are less sure. The edges are read just behind the relaxed atoms.", "A negative barrier's size isn't reliable, since the edges were corrected after the charge had settled, and the k-mesh misses the band's extremum. It means that there is little or no barrier, and that the other is about the gap.", "The joined cell has rearranged, moving an atom of O in SrSnO₃ by 1.3 Å, and another search could end elsewhere.", "The crystals have begun to react or mix, and the values include that. These atoms have lost at least half of their shortest bonds to their own crystal, and are bonded to the other: 3 O of SrSnO₃ (from Sn to P)."]}, "run_times": ["structure search with the learned potential PET-MAD and D3 (230 atoms): 617 s on 16 vCPUs (AMD EPYC).", "r²SCAN+rVV10 potentials and edges of a bulk crystal in our DFT code (20 atoms): 15 s on 16 vCPUs (AMD EPYC).", "HSE06 band edges of a bulk crystal in our DFT code (20 atoms): 12 s on 60 vCPUs (AMD EPYC).", "r²SCAN+rVV10 relaxation of a slab in our DFT code, 5 runs (90 to 230 atoms): 123 to 821 s each on 16 vCPUs (AMD EPYC).", "r²SCAN+rVV10 single point of a slab in our DFT code, 2 runs (230 atoms): 320 to 404 s each on 60 vCPUs (AMD EPYC, Intel Xeon).", "r²SCAN+rVV10 single point of a slab in our DFT code, 3 runs (90 to 140 atoms): 63 to 236 s each on 16 vCPUs (AMD EPYC)."]}